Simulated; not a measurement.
{"series": "Selective deposition: Ru(acac)₃ [tris(acetylacetonato)ruthenium] on a layer of AcOH [acetic acid] on each surface", "what_changes": "the surface", "about": "These values are gathered from the members' own records, and the series may have further members that aren't given here. A pair of members is compared in the methods that have both. The methods disagree on it if two put it in opposite orders, each by more than any stated margin, and it's otherwise too close to tell if one is within that margin. Signs are counted likewise. A percentage is null where the mean size is within the margin. Agreement between methods doesn't show that they're right.", "quantities": [{"quantity": "the whole precursor's adsorption energy on the full layer, in eV", "methods_and_checks": ["Plane-wave PAW DFT on slabs in the DFT code. Learned potentials proposed the structures, r²SCAN+rVV10 converged them, and any other method is a single point on those. Energies have no zero-point terms. Each member has the fastest of its searched reactions, by transition-state theory at 250 °C and 10 Pa, so the sort can change along the series. A product can fall back until its by-product leaves, or until a further step uses it up, which is assumed to take a second. An H atom that splits off an arriving molecule on a metal is assumed not to return. The layer is one packing in a small periodic cell, on an ideal slab, and a missing molecule repeats in every cell. A real layer has a range of gaps, and boundaries and dirt, and can spread aside to make room. A co-reactant can also change it, as by hydrolysing a silane's remaining ligands. So these numbers don't say whether a real film grows. No barrier in a layer has been checked against a measurement. Forty cases on layers were searched again, from another seed and with twice the effort. In r²SCAN+rVV10, 76 bound states moved by 0.06 eV on average (5% of the binding), and three were lower by 0.2 to 0.9 eV. 126 reactions' tops moved by 0.15 eV (13% of their mean distance from the gas's level): 12 were lower by 0.2 to 1.3 eV, and 14 higher by 0.2 to 1.0. So the fastest rate at 250 °C moved over a hundredfold on 17 of 75 faces. Both searches share their potentials and their rules for sites, and can miss the same path. These are calculated steps on ideal slabs, and no forecast of whether or where a film grows, even where the methods agree. A rule that we built on such steps called 22 of 50 published cases of selective deposition rightly (44%), where always saying “no selectivity” gets 25."], "members": [{"member": "amorphous SiO₂ with 4.1 OH per nm²", "r²SCAN+rVV10": -1.28, "rev-vdW-DF2": -1.08, "optB88-vdW": -1.71, "HSE06-D3(BJ)": -1.26}, {"member": "amorphous Si₃N₄ with 4.3 NH₂ and 4.3 NH per nm²", "r²SCAN+rVV10": -0.97, "rev-vdW-DF2": -0.88, "optB88-vdW": -1.3, "HSE06-D3(BJ)": -1.04}, {"member": "bare Cu(111)", "r²SCAN+rVV10": -0.67, "rev-vdW-DF2": -0.47, "optB88-vdW": -0.84}, {"member": "bare Ru(0001)", "r²SCAN+rVV10": -0.62, "rev-vdW-DF2": -0.57, "optB88-vdW": -0.87}]}, {"quantity": "the energy of the fastest reaction's top on the full layer, from the reactants, in eV", "methods_and_checks": ["Plane-wave PAW DFT on slabs in the DFT code. Learned potentials proposed the structures, r²SCAN+rVV10 converged them, and any other method is a single point on those. Energies have no zero-point terms. Each member has the fastest of its searched reactions, by transition-state theory at 250 °C and 10 Pa, so the sort can change along the series. A product can fall back until its by-product leaves, or until a further step uses it up, which is assumed to take a second. An H atom that splits off an arriving molecule on a metal is assumed not to return. The layer is one packing in a small periodic cell, on an ideal slab, and a missing molecule repeats in every cell. A real layer has a range of gaps, and boundaries and dirt, and can spread aside to make room. A co-reactant can also change it, as by hydrolysing a silane's remaining ligands. So these numbers don't say whether a real film grows. No barrier in a layer has been checked against a measurement. Forty cases on layers were searched again, from another seed and with twice the effort. In r²SCAN+rVV10, 76 bound states moved by 0.06 eV on average (5% of the binding), and three were lower by 0.2 to 0.9 eV. 126 reactions' tops moved by 0.15 eV (13% of their mean distance from the gas's level): 12 were lower by 0.2 to 1.3 eV, and 14 higher by 0.2 to 1.0. So the fastest rate at 250 °C moved over a hundredfold on 17 of 75 faces. Both searches share their potentials and their rules for sites, and can miss the same path. These are calculated steps on ideal slabs, and no forecast of whether or where a film grows, even where the methods agree. A rule that we built on such steps called 22 of 50 published cases of selective deposition rightly (44%), where always saying “no selectivity” gets 25."], "members": [{"member": "amorphous SiO₂ with 4.1 OH per nm²", "note": "O–H* + Ru(acac)₃ → O–Ru(acac)₂* + Hacac.", "r²SCAN+rVV10": 1.11, "rev-vdW-DF2": 1.38, "optB88-vdW": 0.76, "HSE06-D3(BJ)": 1.34}, {"member": "amorphous Si₃N₄ with 4.3 NH₂ and 4.3 NH per nm²", "note": "N–H* + Ru(acac)₃ → N–Ru(acac)₂* + Hacac. Its top is a constrained structure, and no saddle.", "r²SCAN+rVV10": 2.83, "rev-vdW-DF2": 3.23, "optB88-vdW": 2.56, "HSE06-D3(BJ)": 3.24}, {"member": "bare Cu(111)", "note": "Ru(acac)₃ → C₁₅H₂₀O₆Ru* + H*, by C–H scission. Its product has no bond to the surface, and may desorb. Somewhere on its path inhibitors have moved across the face, with no barrier calculated for that.", "r²SCAN+rVV10": 1.39, "rev-vdW-DF2": 1.67, "optB88-vdW": 1.28}, {"member": "bare Ru(0001)", "note": "Ru(acac)₃ → C₁₅H₂₀O₆Ru* + H*, by C–H scission. Its product has a RuC₁₅H₂₀O₆ with no bond to the face or the layer. Whether that would stay wasn't calculated. Somewhere on its path inhibitors have moved across the face, with no barrier calculated for that.", "r²SCAN+rVV10": 2.28, "rev-vdW-DF2": 2.36, "optB88-vdW": 2.01}]}, {"quantity": "the whole precursor's adsorption energy on the layer with one molecule missing, in eV", "methods_and_checks": ["Plane-wave PAW DFT on slabs in the DFT code. Learned potentials proposed the structures, r²SCAN+rVV10 converged them, and any other method is a single point on those. Energies have no zero-point terms. Each member has the fastest of its searched reactions, by transition-state theory at 250 °C and 10 Pa, so the sort can change along the series. A product can fall back until its by-product leaves, or until a further step uses it up, which is assumed to take a second. An H atom that splits off an arriving molecule on a metal is assumed not to return. The layer is one packing in a small periodic cell, on an ideal slab, and a missing molecule repeats in every cell. A real layer has a range of gaps, and boundaries and dirt, and can spread aside to make room. A co-reactant can also change it, as by hydrolysing a silane's remaining ligands. So these numbers don't say whether a real film grows. No barrier in a layer has been checked against a measurement. Forty cases on layers were searched again, from another seed and with twice the effort. In r²SCAN+rVV10, 76 bound states moved by 0.06 eV on average (5% of the binding), and three were lower by 0.2 to 0.9 eV. 126 reactions' tops moved by 0.15 eV (13% of their mean distance from the gas's level): 12 were lower by 0.2 to 1.3 eV, and 14 higher by 0.2 to 1.0. So the fastest rate at 250 °C moved over a hundredfold on 17 of 75 faces. Both searches share their potentials and their rules for sites, and can miss the same path. These are calculated steps on ideal slabs, and no forecast of whether or where a film grows, even where the methods agree. A rule that we built on such steps called 22 of 50 published cases of selective deposition rightly (44%), where always saying “no selectivity” gets 25."], "members": [{"member": "amorphous SiO₂ with 4.1 OH per nm²", "r²SCAN+rVV10": -1.21, "rev-vdW-DF2": -1.03, "optB88-vdW": -1.61, "HSE06-D3(BJ)": -1.19}, {"member": "amorphous Si₃N₄ with 4.3 NH₂ and 4.3 NH per nm²", "r²SCAN+rVV10": -1.18, "rev-vdW-DF2": -1.06, "optB88-vdW": -1.55, "HSE06-D3(BJ)": -1.22}, {"member": "bare Cu(111)", "r²SCAN+rVV10": -1.08, "rev-vdW-DF2": -0.87, "optB88-vdW": -1.29}, {"member": "bare Ru(0001)", "r²SCAN+rVV10": -1.12, "rev-vdW-DF2": -0.94, "optB88-vdW": -1.38}], "agreement": {"margin": 0.1, "all methods": {"on_each_member's_sign": {"agree": 4, "disagree": 0}, "on_each_pair's_order": {"agree": 1, "disagree": 0, "too_close_to_tell": 5}}, "rev-vdW-DF2 against r²SCAN+rVV10": {"on_each_member's_sign": {"agree": 4, "disagree": 0}, "on_each_pair's_order": {"agree": 1, "disagree": 0, "too_close_to_tell": 5}, "mean_difference": 0.173, "mean_absolute_difference_as_percent_of_the_mean_size": 15.0, "mean_absolute_difference_in_changes_between_members_as_percent_of_their_mean_size": null}, "optB88-vdW against r²SCAN+rVV10": {"on_each_member's_sign": {"agree": 4, "disagree": 0}, "on_each_pair's_order": {"agree": 1, "disagree": 0, "too_close_to_tell": 5}, "mean_difference": -0.31, "mean_absolute_difference_as_percent_of_the_mean_size": 27.0, "mean_absolute_difference_in_changes_between_members_as_percent_of_their_mean_size": null}, "HSE06-D3(BJ) against r²SCAN+rVV10": {"on_each_member's_sign": {"agree": 2, "disagree": 0}, "on_each_pair's_order": {"agree": 0, "disagree": 0, "too_close_to_tell": 1}, "mean_difference": -0.01, "mean_absolute_difference_as_percent_of_the_mean_size": 2.5, "mean_absolute_difference_in_changes_between_members_as_percent_of_their_mean_size": null}}}, {"quantity": "the energy of the fastest reaction's top on the layer with one molecule missing, from the reactants, in eV", "methods_and_checks": ["Plane-wave PAW DFT on slabs in the DFT code. Learned potentials proposed the structures, r²SCAN+rVV10 converged them, and any other method is a single point on those. Energies have no zero-point terms. Each member has the fastest of its searched reactions, by transition-state theory at 250 °C and 10 Pa, so the sort can change along the series. A product can fall back until its by-product leaves, or until a further step uses it up, which is assumed to take a second. An H atom that splits off an arriving molecule on a metal is assumed not to return. The layer is one packing in a small periodic cell, on an ideal slab, and a missing molecule repeats in every cell. A real layer has a range of gaps, and boundaries and dirt, and can spread aside to make room. A co-reactant can also change it, as by hydrolysing a silane's remaining ligands. So these numbers don't say whether a real film grows. No barrier in a layer has been checked against a measurement. Forty cases on layers were searched again, from another seed and with twice the effort. In r²SCAN+rVV10, 76 bound states moved by 0.06 eV on average (5% of the binding), and three were lower by 0.2 to 0.9 eV. 126 reactions' tops moved by 0.15 eV (13% of their mean distance from the gas's level): 12 were lower by 0.2 to 1.3 eV, and 14 higher by 0.2 to 1.0. So the fastest rate at 250 °C moved over a hundredfold on 17 of 75 faces. Both searches share their potentials and their rules for sites, and can miss the same path. These are calculated steps on ideal slabs, and no forecast of whether or where a film grows, even where the methods agree. A rule that we built on such steps called 22 of 50 published cases of selective deposition rightly (44%), where always saying “no selectivity” gets 25."], "members": [{"member": "amorphous SiO₂ with 4.1 OH per nm²", "note": "O–H* + Ru(acac)₃ → O–Ru(acac)₂* + Hacac. Its top is a constrained structure, and no saddle.", "r²SCAN+rVV10": 0.49, "rev-vdW-DF2": 0.74, "optB88-vdW": 0.1, "HSE06-D3(BJ)": 0.54}, {"member": "amorphous Si₃N₄ with 4.3 NH₂ and 4.3 NH per nm²", "note": "N–H* + Ru(acac)₃ → N–Ru(acac)₂* + Hacac. Its top is a constrained structure, and no saddle.", "r²SCAN+rVV10": 1.45, "rev-vdW-DF2": 1.74, "optB88-vdW": 1.13, "HSE06-D3(BJ)": 1.63}, {"member": "bare Cu(111)", "note": "Ru(acac)₃ → C₁₅H₂₀O₆Ru* + H*, by C–H scission. Its product has no bond to the surface, and may desorb.", "r²SCAN+rVV10": 0.58, "rev-vdW-DF2": 0.91, "optB88-vdW": 0.52}, {"member": "bare Ru(0001)", "note": "Ru(acac)₃ → C₁₅H₂₀O₆Ru* + H*, by C–H scission.", "r²SCAN+rVV10": 0.27, "rev-vdW-DF2": 0.58, "optB88-vdW": 0.22}], "agreement": {"margin": 0.1, "all methods": {"on_each_member's_sign": {"agree": 3, "disagree": 0, "too_close_to_tell": 1}, "on_each_pair's_order": {"agree": 4, "disagree": 1, "too_close_to_tell": 1}}, "rev-vdW-DF2 against r²SCAN+rVV10": {"on_each_member's_sign": {"agree": 4, "disagree": 0}, "on_each_pair's_order": {"agree": 5, "disagree": 0, "too_close_to_tell": 1}, "mean_difference": 0.295, "mean_absolute_difference_as_percent_of_the_mean_size": 42.3, "mean_absolute_difference_in_changes_between_members_as_percent_of_their_mean_size": 7.2}, "optB88-vdW against r²SCAN+rVV10": {"on_each_member's_sign": {"agree": 3, "disagree": 0, "too_close_to_tell": 1}, "on_each_pair's_order": {"agree": 4, "disagree": 1, "too_close_to_tell": 1}, "mean_difference": -0.205, "mean_absolute_difference_as_percent_of_the_mean_size": 29.4, "mean_absolute_difference_in_changes_between_members_as_percent_of_their_mean_size": 35.3}, "HSE06-D3(BJ) against r²SCAN+rVV10": {"on_each_member's_sign": {"agree": 2, "disagree": 0}, "on_each_pair's_order": {"agree": 1, "disagree": 0}, "mean_difference": 0.115, "mean_absolute_difference_as_percent_of_the_mean_size": 11.9, "mean_absolute_difference_in_changes_between_members_as_percent_of_their_mean_size": 13.5}}}]}